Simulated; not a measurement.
{"material": "Im-3m Fe(111) on Fm-3m CaF₂(111)", "family": "metals on semiconductors and insulators", "design": {"substrate": "CaF2", "film": "Fe", "fit": 1}, "method": "One abrupt interface between two stoichiometric slabs in vacuum, at 0 K, with the film strained to the substrate. Each crystal was relaxed beforehand in r²SCAN+rVV10 in VASP. The learned potential PET-MAD ranked its faces and endings, and with D3 chose the arrangement, and but for a ferromagnet set the film's thinning and inner displacements and each slab's far face, which DFT holds as they are. r²SCAN+rVV10 in our DFT code (PAW, 480 eV, dipole correction) relaxed up to 6 Å on each side of the interface, and the same atoms of each slab alone, for up to three pairs of endings. The values are those of the pair with the highest work of separation less what its two cuts cost in the potential. Band edges are those of the unstrained bulk crystals in HSE06, plus any spin–orbit shift from r²SCAN in VASP, lined up by the atoms' potentials in each slab's middle, and followed to the interface along any field there.", "check_against_measurements": {"summary": "The barriers were compared with published measurements on 249 pairs, whatever face was measured and with a pair's two barriers related by its measured gap, and were 0.45 eV off for electrons and 0.53 for holes (root mean square), with the largest misses on wide gaps. Their differences between two substrates under one metal beat predicting none, though for electrons only narrowly without the gaps of over 5 eV, but those between two metals on one substrate didn't: they were 0.44 eV off against 0.38, though 70% of those measured at 0.2 eV or more had the right sign. The works were compared with those of 62 pairs, mostly from liquid drops on ceramics or glass and then raised by 28% (the median by which the solid metals' calculated surface energies exceed their liquids' measured surface tensions), and were 0.76 J/m² too high on average, most of all on nitrides, SiC and diamond, and their differences were worse than predicting none (1.04 against 0.54 J/m²). The dipole is unchecked. Where two metals' barriers were calculated to differ by 0.65 eV or more, the measured difference was typically a third of that, so a ranking of metals is the calculation's, and may not hold in real contacts. The 25 electron barriers that were calculated at 0.6 eV or less, with 1.5 eV or more for holes, were 0.5 eV too low on average. About a fifth of the library was added after this comparison: most of its magnets, ordered alloys and semimetals, every crystal of over 24 atoms, and those with Pr, Nd or a noble gas. Eleven electron barriers with those metals, seven of them Cr's, were then 0.77 eV off, or 0.43 without Cr on BN, which was 2.2 eV too low. Three more were stopped unfinished.", "properties": {"electron barrier": {"bar": "missed, with an error in a change of substrate of 0.63 eV, against a bar of 0.40 and 1.31 for predicting no change", "least_change_taken_as_resolved": "0.65 eV"}, "hole barrier": {"bar": "missed, with an error in a change of substrate of 0.80 eV, against a bar of 0.40 and 1.71 for predicting no change", "least_change_taken_as_resolved": "0.8 eV"}}, "failed": {"a barrier's change between two metals on one substrate": "an error of 0.44 eV, against a bar of 0.40 and 0.38 for predicting no change", "work of separation": "an error in a change of 1.04 J/m², against a bar of 0.45 and 0.54 for predicting no change"}}, "known_limit": "Against measurements of liquid metals on crystals with a gap, this method's works of separation did worse than predicting no change. They are those of ideal, clean faces, and can be many times the measured ones, above all on diamond, SiC and nitrides. Our DFT code often warns that a k-mesh, which is shifted off Γ, lacks the crystal's symmetry. For 107 bulk crystals with that warning, the HSE06 gaps were within 0.1 eV of VASP's. Its effect on the slabs is untested.", "warnings": ["Nothing tests whether the two crystals would react, or whether this interface could be grown. Other faces, endings or oxygen contents can give very different values."], "substrate": {"formula": "CaF2", "space_group": "Fm-3m", "lattice_lengths_A": [5.427, 5.427, 5.427], "face": "(111)", "cells_in_the_ending": 1, "outer_planes_before_relaxing": "F, Ca at 0.8 Å, F at 1.6 Å", "hse06_gap_eV": 9.49, "spin_orbit_coupling_included": false, "bare_ionisation_energy_eV": 9.66, "bare_electron_affinity_eV": 0.16}, "film": {"formula": "Fe", "space_group": "Im-3m", "lattice_lengths_A": [2.855, 2.855, 2.855], "face": "(111)", "cells_in_the_ending": 1, "outer_planes_before_relaxing": "Fe, Fe at 0.8 Å, Fe at 1.6 Å, Fe at 2.5 Å", "bare_work_function_eV": 3.89}, "fit": "1 cell of Fe(111) on 1 of CaF₂(111), with [1-10] along [10-1], in 12.8 Å² and 32 atoms; the film is strained by −5.0% and −5.0% in the plane and +5.5% along its normal", "values": {"electron_barrier_eV": 2.96, "hole_barrier_eV": 6.53, "work_of_separation_J_per_m2": 1.15, "shortest_distance_across_A": 2.04, "interface_dipole_eV": 0.76}, "standard_errors": {}, "definitions": {"electron_barrier_eV": "The substrate's conduction edge less the Fermi level.", "hole_barrier_eV": "The Fermi level less the substrate's valence edge.", "work_of_separation_J_per_m2": "The energy to part the interface into two relaxed slabs, with the film still strained.", "shortest_distance_across_A": "The shortest distance between an atom of the substrate and one of the film.", "interface_dipole_eV": "How far joining raises the film's levels against the substrate's, from where a common vacuum level puts them."}, "search": ["the learned potential PET-MAD, with D3's dispersion, relaxed 32 placings, and has a work of separation of 2.09 J/m² for this one", "CaF₂ ends, before relaxing and in one cell of its face, in F, Ca at 0.8 Å, F at 1.6 Å", "the potential has no spin, and was given Cr in place of Fe", "in the search, ferromagnetic Fe kept its bulk's structure throughout"], "other_endings": [], "bonding": "shortest distance across 2.04 Å (Fe–F, the film's atom first); contacts within 1.17 times their covalent radii and 0.7 Å of both atoms' shortest: Fe–F 7.8 per nm² at 2.04 Å", "structure": {"cell_A": [[3.837, 0.0, 0.0], [-1.919, 3.323, 0.0], [0.0, 0.0, 44.8]], "symbols": "F Ca F F Ca F F Ca F F Ca F F Ca F F Ca F Fe Fe Fe Fe Fe Fe Fe Fe Fe Fe Fe Fe Fe Fe", "substrate_atoms": 18, "positions_from_the_learned_potential_A": [[0.0, 0.0, 7.17], [1.92, 1.11, 7.98], [0.0, 2.22, 8.77], [1.92, 1.11, 10.31], [-0.0, 2.21, 11.1], [1.92, 3.32, 11.89], [0.0, 2.22, 13.46], [0.0, 0.0, 14.24], [1.92, 1.11, 15.02], [0.0, 0.0, 16.59], [1.92, 1.11, 17.37], [0.0, 2.22, 18.16], [1.92, 1.11, 19.77], [0.0, 2.22, 20.47], [0.0, 0.0, 21.34], [0.0, 2.22, 22.92], [0.0, 0.0, 23.62], [1.92, 1.11, 24.39], [0.01, 0.01, 37.63], [1.93, 1.12, 36.76], [0.01, 2.22, 35.89], [0.01, 0.01, 35.02], [1.93, 1.12, 34.15], [0.01, 2.22, 33.28], [0.01, 0.01, 32.41], [1.93, 1.12, 31.54], [0.01, 2.22, 30.68], [0.01, 0.01, 29.81], [1.93, 1.12, 28.94], [0.01, 2.22, 28.07], [0.01, 0.01, 27.2], [1.93, 1.12, 26.33]], "relaxed_positions_A": [[0.0, 0.0, 7.17], [1.92, 1.11, 7.98], [0.0, 2.22, 8.77], [1.92, 1.11, 10.31], [-0.0, 2.21, 11.1], [1.92, 3.32, 11.89], [0.0, 2.22, 13.46], [0.0, 0.0, 14.24], [1.92, 1.11, 15.02], [0.0, 0.0, 16.59], [1.92, 1.11, 17.37], [0.0, 2.22, 18.16], [1.92, 1.11, 19.72], [0.0, 2.22, 20.51], [0.0, 0.0, 21.29], [0.0, 2.22, 22.85], [0.0, 0.0, 23.64], [1.92, 1.11, 24.32], [0.01, 0.01, 37.58], [1.93, 1.11, 36.71], [0.01, 2.22, 35.84], [0.01, 0.01, 34.97], [1.93, 1.11, 34.1], [0.01, 2.22, 33.23], [0.01, 0.01, 32.36], [1.93, 1.11, 31.53], [0.01, 2.22, 30.66], [0.01, 0.01, 29.81], [1.92, 1.12, 28.93], [0.0, 2.22, 28.01], [0.0, 0.01, 27.29], [1.92, 1.12, 26.37]], "largest_force_eV_per_A": 0.052}, "run_times": ["structure search with the learned potential PET-MAD and D3 (32 atoms): 81 s on 16 vCPUs (AMD EPYC).", "r²SCAN+rVV10 potentials and edges of a bulk crystal in our DFT code (3 atoms): 9 s on 16 vCPUs (Intel Xeon).", "HSE06 band edges of a bulk crystal in our DFT code (3 atoms): 5 s on 16 vCPUs (Intel Xeon).", "r²SCAN+rVV10 relaxation of a slab in our DFT code, 3 runs (14 to 32 atoms): 17 to 323 s each on 16 vCPUs (AMD EPYC).", "r²SCAN+rVV10 single point of a slab in our DFT code, 3 runs (14 to 32 atoms): 14 to 153 s each on 16 vCPUs (AMD EPYC)."]}